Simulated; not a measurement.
{"series": "Paramagnetic pairs with S on a site of C in diamond, at the charge +1", "what_changes": "its partner (a small v is a vacancy)", "about": "These values are gathered from the members' own records, and the series may have further members that aren't given here. A pair of members is compared in the methods that have both. The methods disagree on it if two put it in opposite orders, each by more than any stated margin, and it's otherwise too close to tell if one is within that margin. Signs are counted likewise. A percentage is null where the mean size is within the margin. Agreement between methods doesn't show that they're right.", "quantities": [{"quantity": "the principal hyperfine coupling of ¹³C, for the shell and along the axis where it's largest in HSE06, in MHz", "methods_and_checks": ["These are calculated by DFT in VASP, in HSE06, a dielectric-dependent PBE0, r²SCAN and PBEsol, all at HSE06's static structure, with no spin–orbit coupling. Even in the hybrids, a small isotropic part can be off by tens of per cent or more for that reason, as each record's tests on radicals show. Each cell has one k-point. For the same spin density a coupling goes as 1/S. Against measured couplings, HSE06's median error in size was 7% for nuclei other than transition-metal guests' own, which passed our check, and 39% for those, which missed it: d³ and d⁵ ions were too small, and the d⁷ and d⁸ ions of Co, Ni and Cu too large."], "members": [{"member": "C_i, S = 1/2", "HSE06": 242.0, "DD-PBE0": 232.0, "r²SCAN": 296.0, "PBEsol": 196.0}, {"member": "Mg_C, S = 1/2", "HSE06": 227.0, "DD-PBE0": 210.0, "r²SCAN": 263.0, "PBEsol": 131.0}, {"member": "O_C, S = 1/2", "HSE06": 329.0, "DD-PBE0": 314.0, "r²SCAN": 381.0, "PBEsol": 267.0}, {"member": "S_C, S = 1/2", "HSE06": 126.0, "DD-PBE0": 124.0, "r²SCAN": 130.0, "PBEsol": 117.0}], "agreement": {"margin": 1.0, "all methods": {"on_each_member's_sign": {"agree": 4, "disagree": 0}, "on_each_pair's_order": {"agree": 6, "disagree": 0}}, "DD-PBE0 against HSE06": {"on_each_member's_sign": {"agree": 4, "disagree": 0}, "on_each_pair's_order": {"agree": 6, "disagree": 0}, "mean_difference": -11.0, "mean_absolute_difference_as_percent_of_the_mean_size": 4.8, "mean_absolute_difference_in_changes_between_members_as_percent_of_their_mean_size": 8.0}, "r²SCAN against HSE06": {"on_each_member's_sign": {"agree": 4, "disagree": 0}, "on_each_pair's_order": {"agree": 6, "disagree": 0}, "mean_difference": 36.5, "mean_absolute_difference_as_percent_of_the_mean_size": 15.8, "mean_absolute_difference_in_changes_between_members_as_percent_of_their_mean_size": 26.6}, "PBEsol against HSE06": {"on_each_member's_sign": {"agree": 4, "disagree": 0}, "on_each_pair's_order": {"agree": 6, "disagree": 0}, "mean_difference": -53.2, "mean_absolute_difference_as_percent_of_the_mean_size": 23.1, "mean_absolute_difference_in_changes_between_members_as_percent_of_their_mean_size": 44.4}}}]}